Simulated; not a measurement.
{"property": "segregation of a dopant, solute or vacancy to a planar fault", "host": "SiC", "host_structure": "zinc-blende", "fault": "extrinsic stacking fault on (1 1 1)", "guest": "In on a site of Si, at a charge of −1", "series": ["Guests on sites of Si at the extrinsic stacking fault on (1 1 1) in zinc-blende SiC"], "definition": "A segregation energy is that of the cell with the guest at a site, less that with it at the reference, 11.6 Å from the fault's middle. A negative one means that the fault binds the guest. The cell has a uniform background of opposite charge, and no free carriers. The record is for this charge alone, which needn't be the stable one. The fault is polar: in r²SCAN an electron's potential energy steps by +0.253 eV across it, as the height rises towards the cation face. So a negative guest lies 0.253 eV higher anywhere above the fault, until free carriers screen the step. Its energies are shifted to count from the crystal on the other side, with the repeated cell's own field taken out. Every method takes r²SCAN's step, so they agree more than they otherwise would.", "method": "r²SCAN, with plane waves and PAW, in a fixed periodic cell of 240 sites, in which the faults lie 25 Å apart and the guest 10.7 Å from its images. The learned potential PET-MAD, which knows no charge, relaxed 24 starts, with the guest or its neighbours pushed off each site. r²SCAN relaxed every atom, from each ideal site, shaken and without symmetry. The plane waves faded out smoothly about a cutoff of 390 eV, with Gaussian smearing of 0.01 eV, and energies are taken to zero width. The k-mesh was 2×2×1, shifted off Γ. The DFT code's search for lower electronic states ran on each final structure, and included magnetic ones. HSE06 and PBEsol repeated the main sites as single points on r²SCAN's structures, at 390 and 390 eV. The structures were scaled by 1.000 for PBEsol, which brings the pure host to that functional's own volume. There is no spin–orbit coupling, and no vibration or temperature. Neighbours are listed out to 2.30 Å, or to 1.22 times the nearest one's distance if that is more.", "known_errors": "No segregation energy has been checked against a measurement. Wider or longer cells moved ten guests' energies by 0.003 eV (3%) on average, and at most by 0.019. A search with about three times the starts, and harder shakes, changed one of 32 cases drawn at random by over 0.01 eV: an interstitial H, by 0.08. None of those guests had a lone pair.", "segregation_energy_on_the_site_nearest_the_fault's_middle_eV": {"r2SCAN": 0.067, "HSE06": 0.07, "PBEsol": 0.088}, "agreement": "The methods agree on the sign. They span 0.021, or 28% of their mean size.", "lowest_site_near_the_fault": {"height_ang": -3.47, "segregation_energy_eV": {"r2SCAN": -0.031, "HSE06": -0.035, "PBEsol": -0.027}}, "sites": [{"height_ang": -0.95, "segregation_energy_eV": {"r2SCAN": 0.067, "HSE06": 0.07, "PBEsol": 0.088}, "r2SCAN": {"without_the_guest": {"stacking": "cubic", "neighbours_ang": "4 C at 1.885", "bader_charge_e": 2.9}, "neighbours_ang": "4 C at 2.128", "move_off_the_site_ang": 0.01, "bader_charge_e": 1.27, "gap_on_a_mesh_that_misses_the_band_edges_eV": 1.81}}, {"height_ang": 1.57, "segregation_energy_eV": {"r2SCAN": 0.098, "HSE06": 0.098, "PBEsol": 0.102}, "r2SCAN": {"without_the_guest": {"stacking": "hexagonal", "neighbours_ang": "3 C at 1.888, 1 C at 1.893", "bader_charge_e": 2.88}, "neighbours_ang": "3 C at 2.124, 1 C at 2.129", "move_off_the_site_ang": 0.01, "bader_charge_e": 1.24, "gap_on_a_mesh_that_misses_the_band_edges_eV": 1.76}}, {"height_ang": -3.47, "segregation_energy_eV": {"r2SCAN": -0.031, "HSE06": -0.035, "PBEsol": -0.027}, "r2SCAN": {"without_the_guest": {"stacking": "hexagonal", "neighbours_ang": "3 C at 1.888, 1 C at 1.893", "bader_charge_e": 2.88}, "neighbours_ang": "3 C at 2.124, 1 C at 2.130", "move_off_the_site_ang": 0.0, "bader_charge_e": 1.24, "gap_on_a_mesh_that_misses_the_band_edges_eV": 1.88}}, {"height_ang": 4.09, "segregation_energy_eV": {"r2SCAN": 0.204}, "r2SCAN": {"without_the_guest": {"stacking": "cubic", "neighbours_ang": "4 C at 1.885", "bader_charge_e": 2.9}, "neighbours_ang": "1 C at 2.125, 3 C at 2.130", "move_off_the_site_ang": 0.01, "bader_charge_e": 1.27, "gap_on_a_mesh_that_misses_the_band_edges_eV": 1.73}}, {"height_ang": -11.01, "segregation_energy_eV": {"r2SCAN": -0.001}, "r2SCAN": {"without_the_guest": {"stacking": "cubic", "neighbours_ang": "4 C at 1.886", "bader_charge_e": 2.89}, "neighbours_ang": "3 C at 2.123, 1 C at 2.130", "move_off_the_site_ang": 0.0, "bader_charge_e": 1.24, "gap_on_a_mesh_that_misses_the_band_edges_eV": 2.02}}, {"height_ang": 11.64, "role": "the reference", "stands_at_eV": 0.253, "r2SCAN": {"without_the_guest": {"stacking": "cubic", "neighbours_ang": "4 C at 1.886", "bader_charge_e": 2.89}, "neighbours_ang": "3 C at 2.123, 1 C at 2.130", "move_off_the_site_ang": 0.0, "bader_charge_e": 1.24, "gap_on_a_mesh_that_misses_the_band_edges_eV": 1.96}}], "clean_fault_r2SCAN": {"energy_mJ_per_m2": -1.5, "expansion_along_the_normal_ang": 0.015, "volume_for_each_site_ang3": 10.34}, "perfect_crystal_r2SCAN": {"space_group": "F-43m (216)", "unstrained_cell_to_which_the_indices_refer": {"a_ang": 4.356, "b_ang": 4.356, "c_ang": 4.356, "alpha": 90.0, "beta": 90.0, "gamma": 90.0}, "bulk_modulus_at_fixed_shape_and_sites_GPa": 227, "unstrained_gap_eV": 1.72}, "structures_r2SCAN": {"about": "The atoms are those nearest the guest, in Å from it, with z along the fault's normal.", "cell_ang": [[9.241, -5.336, 0.0], [0.0, 10.671, 0.0], [0.0, 0.0, 25.167]], "at_a_height_of_-0.95_ang": ["In 0.000 0.000 0.000", "C 0.000 0.000 2.126", "C -1.735 -1.002 -0.721", "C 1.735 -1.002 -0.721", "C 0.000 2.003 -0.721", "Si 1.545 0.892 2.549", "Si 1.540 2.704 -0.028", "Si 3.112 -0.019 -0.028", "Si -1.572 -2.686 -0.028", "Si 0.000 -1.784 2.549", "Si 1.572 -2.686 -0.028", "Si -3.112 -0.019 -0.028", "Si -1.545 0.892 2.549", "Si -1.540 2.704 -0.028", "Si -1.572 -0.908 -2.547", "Si 0.000 1.815 -2.547", "Si 1.572 -0.908 -2.547", "C 0.000 0.000 -3.149"], "at_the_reference": ["In 0.000 0.000 0.000", "C 1.732 1.000 -0.712", "C 0.000 -1.999 -0.712", "C -1.732 1.000 -0.712", "C 0.000 0.000 2.130", "Si 1.574 2.685 -0.018", "Si 3.112 0.021 -0.018", "Si -1.538 -2.705 -0.018", "Si 1.538 -2.705 -0.018", "Si -3.112 0.021 -0.018", "Si -1.574 2.685 -0.018", "Si -1.542 -0.891 2.554", "Si 1.542 -0.890 2.554", "Si 0.000 1.781 2.554", "Si 1.573 0.908 -2.535", "Si 0.000 -1.816 -2.535", "Si -1.572 0.908 -2.535"]}, "run_times": ["r²SCAN relaxation of the perfect crystal, in the DFT code (2 atoms): 8 s on 8 vCPUs (AMD EPYC).", "r²SCAN relaxation of a fault, with single points of it and of the perfect crystal, in the DFT code, 2 runs (20 to 38 atoms): 52 to 78 s each on 16 vCPUs (AMD EPYC, Intel Xeon 6975P-C).", "a search of a guest's sites and forms on the learned potential PET-MAD (240 atoms): 170 s on 16 vCPUs (AMD EPYC).", "r²SCAN runs of the wide cell without a guest, in the DFT code, 2 runs (240 atoms): 10 to 117 s each on 16 vCPUs (AMD EPYC, AMD EPYC 9755).", "r²SCAN relaxation and single point of a guest at one site, in the DFT code, 6 runs (240 atoms): 123 to 601 s each on 16 vCPUs (AMD EPYC, Intel Xeon).", "HSE06 single points on r²SCAN's structures, in the DFT code (240 atoms): 43 s on one H100.", "PBEsol search for the perfect crystal's volume, in the DFT code (2 atoms): 3 s on 8 vCPUs (AMD EPYC).", "PBEsol single points on r²SCAN's structures, in the DFT code, 4 runs (240 atoms): 66 to 167 s each on 16 vCPUs (AMD EPYC, Intel Xeon, Intel Xeon Platinum 8259CL)."]}